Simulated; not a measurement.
{"formula": "FrZnH3", "space_group": "P2_1/c", "property": "effective masses", "method": {"name": "r²SCAN without spin–orbit coupling or phonons, as the bare bands' conductivity masses, averaged over each edge's carriers at 300 K", "program": "The DFT code and BoltzTraP2 26.3.1", "known_error": "In our tests against HSE06 with spin–orbit coupling, r²SCAN's mean masses were 8% off for the electrons of 12 semiconductors and 13% off for the holes of nine, which were mostly too light."}, "notes": ["A carrier's mass is the harmonic mean over directions.", "The distance to the next band is the least at one k-point, among the states within 0.1 eV of the edge.", "Coordinates of k are in the reciprocal axes of the conventional cell.", "The remaining notes are on the crystal's structure and ground state.", "Nearly all the compounds of Fr from which the hull is built are copies of like elements' compounds, so a missing competing phase is likelier than usual.", "The gap in r²SCAN is typically 20 to 30% too narrow, by our tests."], "values": {"electron_mass_mₑ": 0.66, "electron_masses_by_direction_mₑ": {"along b": 0.33, "at 2° from c": 0.73, "at 2° from the normal to the bc plane": 11}, "electron_density_of_states_mass_mₑ": 1.5, "effective_density_of_conduction_states_at_300_K_per_cm3": 4.6e+19, "conduction_bottom_at": "zone-boundary point k = (0.5, 0, 0)", "distance_to_the_next_conduction_band_eV": 0.19, "hole_mass_mₑ": 1.6, "hole_masses_by_direction_mₑ": {"along c": 0.82, "along b": 1.5, "normal to the bc plane": 32}, "hole_density_of_states_mass_mₑ": 2.6, "effective_density_of_valence_states_at_300_K_per_cm3": 1.1e+20, "valence_top_at": "zone-boundary point k = (0.5, 0, 0)", "distance_to_the_next_valence_band_eV": 0.13}, "structure": {"cell": {"a": 6.864, "b": 5.613, "c": 12.222, "beta": 116.35}, "sites": [["Fr", "4e", 0.2223, 0.2463, 0.1803], ["Zn", "4e", 0.3741, 0.6761, 0.969], ["H", "4e", 0.2819, 0.7349, 0.5612], ["H", "4e", 0.2828, 0.7309, 0.3314], ["H", "4e", 0.3473, 0.1409, 0.4614]], "relaxed_in": "r²SCAN", "starting_structure": "a guess, made by putting other elements into another crystal's structure, with its cell estimated from like compounds, by learned potentials and a fit to DFT's volumes"}, "ground_state": {"method": "r²SCAN", "program": "dft", "energy_above_hull_meV_per_atom": 0, "magnetic_order": "none"}, "run_times": {"this_property": ["r²SCAN single point with band energies, 6 runs (20 atoms, 24 k-points): from 15 s (bands at 40 k-points) to 59 s (bands at 320 k-points) on 16 vCPUs (Intel Xeon), summing to 4.2 min.", "BoltzTraP2, band interpolation and Boltzmann transport (20 atoms, 10 bands, 608 irreducible k-points): 18 s on 4 vCPUs (Intel Xeon).", "Together these used 68 vCPU-minutes."]}}